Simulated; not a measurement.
{"title": "F dissolved in Ti₅Si₃, between its sites and at its vacancies", "series": ["F in silicides, at vacancies", "F in silicides, between the sites", "Light impurities in Ti₅Si₃, at Si vacancies", "Light impurities in Ti₅Si₃, at Ti vacancies", "Light impurities in Ti₅Si₃, between the sites"], "method": "Plane-wave PAW DFT in VASP 6.6.1, in a neutral periodic cell of the ideal crystal, of fixed size, with no spin–orbit coupling. The supercells have no spin, though PBEsol tested the guest's main structures for a moment. The learned potentials PET-OMat-S 1.0 and PET-MAD-S 1.6 proposed structures and shaped the optimiser's steps, and give none of the values. r²SCAN relaxed them with quicker settings: a coarse 2×2×2 k-mesh, a smearing of 0.2 eV, a cutoff of 400 eV, and softer PAW datasets, some with fewer semicore shells. Those also gave the guest's force constants, by central differences with the host held still. Its final energies are single points at 500 eV, with the recommended or harder datasets, on a 5×5×4 mesh in the coarse mesh's density (Harris's energy), extrapolated from a smearing of 0.1 eV to none. For those each structure was given any symmetry that it had within 0.1 Å, and stretched to those datasets' lattice, which was relaxed at 800 eV. r²SCAN+rVV10, PBEsol and RPBE gave single points at those structures on the coarse mesh, stretched to each one's own lattice (for r²SCAN+rVV10 only to first order, by the pressure), and take r²SCAN's correction for the mesh and its force constants. Each relaxed its own gases and elements.", "search": "Each potential relaxed the guest from starts all over the crystal and within 2.8 Å of each vacancy, and shook the lowest forms. Forms with a neighbour of another element in the vacancy, and the guest at that neighbour's site, were also sought. r²SCAN screened the unlike low ones by single points, and relaxed the likeliest. A lower form can be missed, and the guest meets no other defect or guest. Twenty random cases were searched again, harder and from another seed but with the same potentials. They gave no lower interstitial, and one trap that was 0.04 eV lower. ", "definitions": "A solution energy is that of putting one guest atom in the crystal, in the lowest form found, and is positive where that costs energy. It's static unless it has the zero-point energies, of the guest and the gas alone. At a vacancy the guest may take the empty site or lie beside it, and the removed atom joins its own pure element (diamond-cubic Si; hexagonal close-packed Ti), so those energies are lower in a crystal that is poor in that element, and the sites are not for one equilibrium. A binding energy is that gained when an interstitial guest meets a vacancy that is already there. A solubility is the guests per host atom in equilibrium with 1 bar of each named gas, for an ideal gas and guests that don't meet. Above about −2 it only says how far the guest's activity must fall for the solution to be dilute, and any compound that the guest forms with the host would cap it. Values at a temperature count the guest's own harmonic vibrations and its equivalent places, but not the host's vibrations, expansion, melting or changes of phase, which can be worth a decade or two. A relaxation volume is the defect's swelling of the crystal at a fixed shape: the rise in the cell's pressure times its volume, over the bulk modulus for an even scaling of the perfect crystal. A free crystal's can differ much where the crystal is anisotropic or its atoms shift under pressure, and a small one even in sign. The strain energy is roughly what the even swelling would release, and hasn't been taken off.", "known_errors": "We found no sound measurement for this sort of guest and host, so these values are unchecked. In tests, a still finer mesh moved solution and binding energies by up to 0.07 eV (6%) in eight cases, harder datasets at 600 eV by up to 0.04 eV (1%) in six, and a self-consistent density moved five solution energies by up to 0.03 eV (1%). Seventeen metals' vacancies were within 3% of a second program's. The fine mesh's own correction can be 0.6 eV (20 to 60%), so the other methods, which borrow it, aren't wholly independent. The cell's size wasn't tested. Relaxation volumes come from the coarse mesh, and were up to 12% off for five interstitials, and probably about 20% for copper's vacancy, though one doubtful test gave 50%.", "host": {"name": "Ti₅Si₃", "structure": "Mn₅Si₃ type", "space_group": "P6_3/mcm (193)", "r²SCAN lattice constants, Å": [7.452, 7.452, 5.116], "r²SCAN bulk modulus, under a uniform stretch with no relaxation, GPa": 154, "supercell": "144 sites, about 13 Å or more from their images", "formation energy, eV per atom": {"r²SCAN": -0.81, "r²SCAN+rVV10": -0.82, "PBEsol": -0.83, "RPBE": -0.75}, "r²SCAN mean Bader charges, e": {"Ti": 1.12, "Si": -1.87}}, "forms": {"as an interstitial": {"solution energy, eV": {"from F₂ gas": {"static": {"r²SCAN": -4.25, "r²SCAN+rVV10": -4.37, "PBEsol": -3.94, "RPBE": -3.43}, "with zero-point energies": {"r²SCAN": -4.24, "r²SCAN+rVV10": -4.36, "PBEsol": -3.93, "RPBE": -3.41}}, "from HF, leaving H₂": {"static": {"r²SCAN": -1.43, "r²SCAN+rVV10": -1.55, "PBEsol": -1.14, "RPBE": -0.73}, "with zero-point energies": {"r²SCAN": -1.5, "r²SCAN+rVV10": -1.62, "PBEsol": -1.21, "RPBE": -0.79}}}, "agreement": "r²SCAN, r²SCAN+rVV10, PBEsol and RPBE put the static solution energy from F₂ gas from -4.37 to -3.43 eV, a spread of 22% of r²SCAN's value.", "log₁₀ of the solubility in this form": {"under F₂": {"100 °C": {"r²SCAN": 52.3, "r²SCAN+rVV10": 53.9, "PBEsol": 48.1, "RPBE": 41.1}, "400 °C": {"r²SCAN": 26.9, "r²SCAN+rVV10": 27.8, "PBEsol": 24.5, "RPBE": 20.7}, "800 °C": {"r²SCAN": 15.1, "r²SCAN+rVV10": 15.7, "PBEsol": 13.7, "RPBE": 11.2}}, "under HF and H₂": {"100 °C": {"r²SCAN": 14.9, "r²SCAN+rVV10": 16.6, "PBEsol": 11.0, "RPBE": 5.4}, "400 °C": {"r²SCAN": 6.0, "r²SCAN+rVV10": 6.9, "PBEsol": 3.8, "RPBE": 0.7}, "800 °C": {"r²SCAN": 1.9, "r²SCAN+rVV10": 2.5, "PBEsol": 0.6, "RPBE": -1.4}}}, "r²SCAN's lowest form": {"form": "The guest lies 2.26 Å from the nearest site, which is one of Ti.", "guest's nearest atoms' distances, Å": {"Ti": [2.31, 2.31, 2.31, 2.31, 2.31, 2.31]}, "guest's Bader charge, e": -0.87, "guest's Bader volume, Å³": 10.0, "quanta of the guest's vibrations, meV": [29, 30, 30], "relaxation volume, Å³": 1.1, "strain energy of the fixed cell, eV": 0.0, "atoms around the guest (x y z from it, Å)": "Ti 0.95 1.64 -1.31; Ti -1.90 0.00 -1.31; Ti 0.95 -1.64 -1.31; Ti -0.95 1.64 1.31; Ti 1.90 0.00 1.31; Ti -0.95 -1.64 1.31; Si -1.47 2.55 -1.31; Si 2.95 0.00 -1.31; Si -1.47 -2.55 -1.31; Si 1.47 2.55 1.31; Si -2.95 0.00 1.31; Si 1.47 -2.55 1.31"}}, "at the Si vacancy": {"lone vacancy's formation energy, eV": {"r²SCAN": 4.09, "r²SCAN+rVV10": 4.19, "PBEsol": 4.18, "RPBE": 3.74}, "solution energy, with the making of the vacancy, eV": {"from F₂ gas": {"static": {"r²SCAN": -0.32, "r²SCAN+rVV10": -0.31, "PBEsol": 0.04, "RPBE": 0.06}, "with zero-point energies": {"r²SCAN": -0.31, "r²SCAN+rVV10": -0.3, "PBEsol": 0.06, "RPBE": 0.08}}, "from HF, leaving H₂": {"static": {"r²SCAN": 2.5, "r²SCAN+rVV10": 2.51, "PBEsol": 2.84, "RPBE": 2.76}, "with zero-point energies": {"r²SCAN": 2.43, "r²SCAN+rVV10": 2.44, "PBEsol": 2.78, "RPBE": 2.69}}}, "binding energy, eV": {"static": {"r²SCAN": 0.16, "r²SCAN+rVV10": 0.14, "PBEsol": 0.19, "RPBE": 0.26}, "with zero-point energies": {"r²SCAN": 0.15, "r²SCAN+rVV10": 0.13, "PBEsol": 0.19, "RPBE": 0.25}}, "agreement": "r²SCAN, r²SCAN+rVV10, PBEsol and RPBE put the static binding energy from 0.14 to 0.26 eV, a spread of 75% of r²SCAN's value.", "log₁₀ of the vacancies per host atom that would trap half of the guests": {"100 °C": {"r²SCAN": -3.2, "r²SCAN+rVV10": -3.0, "PBEsol": -3.7, "RPBE": -4.6}, "400 °C": {"r²SCAN": -2.3, "r²SCAN+rVV10": -2.2, "PBEsol": -2.5, "RPBE": -3.0}, "800 °C": {"r²SCAN": -1.9, "r²SCAN+rVV10": -1.8, "PBEsol": -2.0, "RPBE": -2.3}}, "in r²SCAN": {"form": "The guest lies 1.01 Å from the nearest site, which is one of Si. Site with no atom of its own within 0.7 Å: Si (1.0 Å from the guest).", "guest's nearest atoms' distances, Å": {"Ti": [2.07, 2.07, 2.12]}, "guest's Bader charge, e": -0.88, "guest's Bader volume, Å³": 10.9, "quanta of the guest's vibrations, meV": [29, 32, 34], "relaxation volume, Å³": -1.0, "strain energy of the fixed cell, eV": 0.0, "atoms around the guest (x y z from it, Å)": "Ti 2.00 -0.19 0.51; Ti -0.84 -1.83 0.51; Ti 0.13 -0.22 -2.11; Ti 0.99 2.50 -0.73; Ti -2.66 0.39 -0.73; Si -1.25 2.16 -2.01; Ti 0.09 -0.16 3.23; Ti 1.00 2.53 1.83; Ti -2.69 0.40 1.83; Si 2.50 0.74 -2.02; Si -1.89 -1.80 -2.02"}}, "at the Ti vacancy": {"site": "Ti has 2 kinds of site, and its lowest vacancy found is on the Wyckoff site 4d alone, and on the site 6g with the guest, so the binding energy includes that move.", "lone vacancy's formation energy, eV": {"r²SCAN": 2.88, "r²SCAN+rVV10": 2.95, "PBEsol": 2.99, "RPBE": 2.66}, "solution energy, with the making of the vacancy, eV": {"from F₂ gas": {"static": {"r²SCAN": -1.28, "r²SCAN+rVV10": -1.27, "PBEsol": -0.86, "RPBE": -0.72}, "with zero-point energies": {"r²SCAN": -1.26, "r²SCAN+rVV10": -1.26, "PBEsol": -0.84, "RPBE": -0.71}}, "from HF, leaving H₂": {"static": {"r²SCAN": 1.55, "r²SCAN+rVV10": 1.55, "PBEsol": 1.94, "RPBE": 1.97}, "with zero-point energies": {"r²SCAN": 1.48, "r²SCAN+rVV10": 1.48, "PBEsol": 1.88, "RPBE": 1.91}}}, "binding energy, eV": {"static": {"r²SCAN": -0.09, "r²SCAN+rVV10": -0.14, "PBEsol": -0.1, "RPBE": -0.04}, "with zero-point energies": {"r²SCAN": -0.1, "r²SCAN+rVV10": -0.15, "PBEsol": -0.1, "RPBE": -0.04}}, "agreement": "r²SCAN, r²SCAN+rVV10, PBEsol and RPBE put the static binding energy from -0.14 to -0.04 eV, a spread of 111% of r²SCAN's value.", "note": "The guest is hardly bound, or repelled, at the places tried near that vacancy, and one further off may bind it more.", "in r²SCAN": {"form": "The guest lies 2.15 Å from the nearest site, which is one of Ti. Site with no atom of its own within 0.7 Å: Ti (2.4 Å from the guest).", "guest's nearest atoms' distances, Å": {"Ti": [2.2, 2.26, 2.26, 2.29, 2.29]}, "guest's Bader charge, e": -0.85, "guest's Bader volume, Å³": 10.8, "quanta of the guest's vibrations, meV": [30, 32, 35], "relaxation volume, Å³": 0.2, "strain energy of the fixed cell, eV": 0.0, "atoms around the guest (x y z from it, Å)": "Ti -0.91 1.58 1.23; Ti -0.88 -1.67 1.24; Ti 1.89 -0.07 1.24; Ti -1.83 -0.05 -1.38; Ti 0.96 1.56 -1.38; Si -2.92 -0.07 1.23; Si 1.51 2.49 1.23; Si -1.45 2.51 -1.39; Si -1.36 -2.60 -1.38; Si 2.94 -0.12 -1.38; Si 1.52 -2.63 1.35"}}}, "run_times": ["a perfect crystal, relaxed in r²SCAN in VASP, 4 runs (2 to 16 atoms): 74 to 978 s each on 32 vCPUs (AMD EPYC, Intel Xeon).", "a perfect crystal, relaxed in PBEsol in VASP, 3 runs (2 to 16 atoms): 35 to 605 s each on 32 vCPUs (AMD EPYC).", "a perfect crystal, relaxed in RPBE in VASP, 3 runs (2 to 16 atoms): 33 to 702 s each on 32 vCPUs (AMD EPYC, Intel Xeon).", "a perfect crystal, relaxed in r²SCAN+rVV10 in VASP, 3 runs (2 to 16 atoms): 77 to 1,237 s each on 32 vCPUs (AMD EPYC).", "a reference gas, relaxed in r²SCAN in VASP, with its vibrations, 3 runs (2 atoms): 197 to 355 s each on 16 vCPUs (AMD EPYC, Intel Xeon).", "a reference gas, relaxed in PBEsol in VASP, with its vibrations, 3 runs (2 atoms): 142 to 195 s each on 16 vCPUs (AMD EPYC, Intel Xeon).", "a reference gas, relaxed in RPBE in VASP, with its vibrations, 3 runs (2 atoms): 90 to 153 s each on 16 vCPUs (AMD EPYC).", "a reference gas, relaxed in r²SCAN+rVV10 in VASP, with its vibrations, 3 runs (2 atoms): 550 to 829 s each on 16 vCPUs (AMD EPYC).", "single points in r²SCAN and r²SCAN+rVV10 in VASP, with Bader charges by critic2, and r²SCAN's levels on the fine mesh, 11 runs (143 to 145 atoms): 5,088 to 26,802 s each on 32 vCPUs (AMD EPYC, Intel Xeon).", "a PBEsol single point in VASP, on the coarse mesh, 11 runs (143 to 145 atoms): 1,165 to 2,283 s each on 16 vCPUs (AMD EPYC, Intel Xeon).", "a RPBE single point in VASP, on the coarse mesh, 11 runs (143 to 145 atoms): 1,474 to 5,754 s each on 16 vCPUs (AMD EPYC, Intel Xeon).", "a search for forms and paths with the learned potential PET-OMat-S 1.0, which only proposes structures (145 atoms): 762 s on 8 vCPUs (AMD EPYC).", "a search for forms and paths with the learned potential PET-MAD-S 1.6, which only proposes structures (145 atoms): 1,257 s on 8 vCPUs (AMD EPYC).", "the choice of the next runs, with any further paths from the learned potential PET-OMat-S 1.0, 9 runs: 1 to 245 s each on 4 vCPUs (AMD EPYC).", "a r²SCAN single point in VASP, to screen a proposed structure, 23 runs (143 to 145 atoms): 1,130 to 2,373 s each on 16 vCPUs (AMD EPYC, Intel Xeon).", "a r²SCAN relaxation in VASP, with the guest's force constants, 7 runs (144 to 145 atoms): 3,274 to 13,123 s each on 32 vCPUs (AMD EPYC, Intel Xeon).", "a r²SCAN search for a saddle in VASP, with the guest's force constants and a descent to its ends, 6 runs (145 atoms): 3,570 to 27,722 s each on 32 vCPUs (AMD EPYC, Intel Xeon).", "PBEsol single points in VASP, with and without spin, 4 runs (144 to 145 atoms): 3,114 to 6,925 s each on 16 vCPUs (AMD EPYC).", "a search for single sites' forms with the learned potential PET-MAD-S 1.6, which only proposes structures, 2 runs (143 atoms): 590 to 651 s each on 4 vCPUs (AMD EPYC).", "a search for single sites' forms with the learned potential PET-OMat-S 1.0, which only proposes structures, 2 runs (143 atoms): 392 to 451 s each on 4 vCPUs (AMD EPYC).", "a r²SCAN relaxation in VASP, 2 runs (143 atoms): 2,136 to 2,304 s each on 32 vCPUs (AMD EPYC).", "a search for the guest's forms at a vacancy with the learned potential PET-OMat-S 1.0, which only proposes structures, 4 runs (144 atoms): 221 to 427 s each on 8 vCPUs (AMD EPYC).", "a search for the guest's forms at a vacancy with the learned potential PET-MAD-S 1.6, which only proposes structures, 2 runs (144 atoms): 402 to 611 s each on 8 vCPUs (AMD EPYC)."]}